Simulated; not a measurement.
{"formula": "BaAg3Ge", "space_group": "I4mm", "property": "orbital make-up of the electronic states", "method": {"name": "r²SCAN, with Löwdin's projections of the states", "program": "our DFT code", "known_error": "In our tests on 61 crystals, our DFT code and VASP agreed within 0.05 eV on a centre and 1 point on a share nine times in ten, but another choice of orbitals often changes a share by 10 to 60% of itself, and typically moves a centre by 0.1 eV, or by 0.3 for an early metal's d and 0.7 for a metal's p."}, "notes": ["Our DFT code projects the states on free atoms' orbitals, made orthogonal by Löwdin's method, and our own script averages over energy, so counts and shares are approximate.", "A shell's centre is the mean energy of the middle 80% of its filled states, over all its element's atoms, and its marks are the means around their 10% and 90% points. Its count includes its share of the bonds, so a formally empty shell has one too.", "Energies are from the Fermi level, and states are counted down to −12 eV, or −17 for Ba 5p, Ge 4s and Ge 4p. A shell may have gaps between its marks, so its centre is a mean and needn't be a level. Weight in a distant band can pull a mark far out, and the centre too.", "Densities of states are of both spins, and are converged to about 5%, except beside narrow peaks and in dips. Those at the Fermi level are averaged over about 0.1 eV, so beside a steep edge they take in its tail.", "The rest of the states lies in shells that aren't named, such as most elements' outer s, or in no orbital, as between the atoms. Most metals' empty p shells aren't projected on, so their neighbours' counts and shares take in part of that weight.", "The empty d shell of Ba is projected on for the shares, and not for the counts.", "The d shell of Ba is wide enough to take in part of the neighbours' states, so its weight at the Fermi level can be too high.", "These states are calculated without spin–orbit coupling, which would split Ba 5p."], "structure": {"cell": {"a": 4.834, "c": 10.232}, "sites": [["Ba", "2a", 0, 0, 0], ["Ag", "2a", 0, 0, 0.3855], ["Ag", "4b", 0, 0.5, 0.2401], ["Ge", "2a", 0, 0, 0.6434]], "relaxed_in": "r²SCAN", "starting_structure": "a guess, made by putting other elements into another crystal's structure, and relaxing or resizing it with learned potentials"}, "values": {"filled_shells": {"Ba 5p": {"electrons_per_atom": 6.0, "centre_eV": -13.8, "lower_mark_eV": -13.9, "upper_mark_eV": -13.6}, "Ag 4d": {"electrons_per_atom": 9.8, "centre_eV": -4.85, "lower_mark_eV": -5.6, "upper_mark_eV": -3.9}, "Ge 4s": {"electrons_per_atom": 1.7, "centre_eV": -8.43, "lower_mark_eV": -9.4, "upper_mark_eV": -2.8}, "Ge 4p": {"electrons_per_atom": 3.7, "centre_eV": -2.3, "lower_mark_eV": -5.5, "upper_mark_eV": -0.3}}, "states_at_the_fermi_level_per_eV_per_atom": 0.38, "mean_states_per_eV_per_atom_in_ranges_from_the_fermi_level": {"−1.5 to 0 eV": 0.39, "−0.3 to 0 eV": 0.58, "0 to 0.3 eV": 0.23, "0 to 1.5 eV": 0.38}, "shares_at_the_fermi_level_percent": {"Ge 4p": 31, "Ba 5d": 26, "Ag 4d": 9, "Ge 4s": 4, "the rest": 30}, "states_at_the_fermi_level_per_eV_per_atom_of_its_element": {"Ba 5d": 0.5, "Ag 4d": 0.055, "Ge 4s": 0.073, "Ge 4p": 0.58}}, "ground_state": {"method": "r²SCAN", "program": "our DFT code", "energy_above_hull_meV_per_atom": 60, "magnetic_order": "none"}, "notes_on_the_results": {"notes": ["Within 1.5 eV of the Fermi level the density of states, per eV and atom and averaged over about 0.1 eV, is highest (0.63) at −0.20 eV. It stays above half of that from −0.47 to +0.08 eV. Within 1.5 eV of the Fermi level it is lowest (0.16) at +0.30 eV."]}, "run_times": {"this_property": ["Our DFT code, r²SCAN single point with density of states, 2 runs (5 atoms, 8×8×8 k-mesh, 15×15×15 k-mesh for the density of states): 49 to 57 s each on 4 vCPUs (AMD EPYC).", "Of these, the runs added for the analysis of the shells (methods run: r²SCAN) used 3.3 vCPU-minutes.", "Of these, the runs added for the analysis of the Fermi level (methods run: r²SCAN) used 3.8 vCPU-minutes.", "A calculation may also rest on runs that weren't added for it."]}}